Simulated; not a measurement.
{"property": "how strain changes a point defect's energies", "host": "bixbyite In2O3", "formula": "In2O3", "defect": "Fe on a site of In", "symbol": "Fe_In", "method": "Plane-wave PAW DFT, in a supercell of 160 sites with one k-point away from Γ, Gaussian smearing of 0.01 eV and no symmetry, at 0 K and without vibrations, dispersion or spin–orbit coupling. Each charge starts from its own lowest site, structure and spin, which a search of many sites, rebonded shapes and random moves had found in r²SCAN and HSE06, without strain. HSE06 relaxed the atoms to 0.005 eV/Å without strain, and to 0.01 at each strain of the series. DD-r²SCAN and r²SCAN each moved the atoms again, without strain. Each method has its own lattice and elastic constants, and its cutoff's middle is 510 eV in HSE06, 570 eV in DD-r²SCAN and 570 eV in r²SCAN. DD-r²SCAN is a dielectric-dependent global hybrid on r²SCAN, whose 23.2% of exact exchange is the inverse of r²SCAN's optical permittivity. Each relaxed cell was searched for lower electronic states, with an open shell's net spin held. A strained one starts from the unstrained structure and magnetic order, so another form may come lower under strain. Dipoles come from the stress less the perfect supercell's, averaged over the defect's own symmetry. Charged formation energies have Kumagai and Oba's correction, with r²SCAN's static permittivity and its slope in the strain. Their dipoles take the band edge's own slope, in place of the program's estimated offset.", "known_error": "Against measurements, and as a share of their mean size, HSE06 missed the volumes of 12 dopants in Si, Ge, GaAs and diamond by 20% on average, the pressure shifts of 16 levels in Si, Ge, GaAs and InP by 19%, and the traceless dipoles of 6 defects in Si and diamond by 26%, with every clear sign right. Most of those levels' shifts are largely the band's own. No other host was checked, and so no oxide or nitride.", "definitions": "Strain and stress are positive in tension. The conventional cell's a lies along x and its b in the plane of x and y, and tensors are listed as xx, yy, zz, yz, xz and xy. The elastic dipole is minus the formation energy's slope in the strain, with the atoms' chemical potentials fixed. The relaxation volume is that energy's slope in the pressure, where 1 Å³ is 6.24 meV/GPa. It's the crystal's change of volume at a fixed number of sites. An atom's listed neighbours are only its nearest, and may leave out bonds that are over about a tenth longer. A charged defect's values depend on where its electrons go, and have the Fermi level tied to the valence band's top unless they name the conduction band. Where a strain splits either edge, dipoles and slopes take its mean, while the series takes the highest valence state and the lowest conduction one. Under biaxial strain the crystal is a film on the named plane with a free face, and under uniaxial stress a bar along the named direction with free sides, both by linear elasticity. Slopes are for the printed orientation under each equivalent plane or direction. The series takes at each sign the one that lowers the energy most, as if the defect could turn. Each charge is oriented and turned by itself, so the difference of two charges' printed slopes needn't be a level's. The values hold only for the printed form and its copies under the host's symmetry. Any form on an unlike site or along an unlike bond wasn't strained, though it can lie close in energy and have slopes of the other sign.", "notes": ["All the methods share a supercell and k-point that needn't have the host's symmetry. Where an unpaired electron has nearly equal orbitals to choose from, that can pick one or turn the dipole."], "host_crystal": {"space_group": "Ia-3", "a_b_c_Å": {"HSE06": [10.139, 10.139, 10.139], "DD-r²SCAN": [10.079, 10.079, 10.079], "r²SCAN": [10.157, 10.157, 10.157]}, "volume_per_atom_Å3": {"HSE06": 13.03, "DD-r²SCAN": 12.8, "r²SCAN": 13.1}, "bulk_modulus_GPa": {"HSE06": 171, "DD-r²SCAN": 186, "r²SCAN": 169}, "elastic_constants_in_HSE06_GPa": {"C11": 260, "C12": 127, "C44": 67}, "band_gap_eV": {"HSE06": 2.64, "DD-r²SCAN": 3.67, "r²SCAN": 1.67}, "gap_under_pressure_meV_per_GPa": {"HSE06": 37.1, "DD-r²SCAN": 35.6, "r²SCAN": 33.7}, "dipole_to_add_per_unit_charge_for_the_conduction_band_in_HSE06_eV": [6.3, 6.3, 6.3, 0.0, 0.0, 0.0]}, "states": [{"charge": 2, "net_spin_μB": 3, "structure_in_HSE06": {"point_group_within_0.04_Å": "-3", "in_words": "One Fe has 6 O at 1.90 to 1.91 Å, and lies on a site of In, which in the perfect crystal has 6 neighbours at a mean 2.18 Å. The largest moments, in μB, are 3.10 on Fe.", "nearest_atoms_Å": ["Fe 0.00 0.00 0.00", "O -1.23 -1.24 -0.76", "O 0.76 -1.23 1.24", "O -0.76 1.23 -1.24", "O -1.24 0.76 1.23", "O 1.23 1.24 0.76", "O 1.24 -0.76 -1.23"]}, "Bader_charges_and_volumes_in_HSE06": "Fe +2.05 e and 6.7 Å³; the perfect host's In +1.97 e and 12.1 Å³; the perfect host's O -1.32 e and 13.6 Å³", "elastic_dipole_eV": {"HSE06": [-9.3, -9.3, -9.3, -2.1, -2.1, 2.1], "DD-r²SCAN": [-9.7, -9.7, -9.7, -2.0, -2.0, 2.0], "r²SCAN": [-9.7, -9.7, -9.7, -1.7, -1.7, 1.7]}, "relaxation_volume_Å3": {"HSE06": -8.7, "DD-r²SCAN": -8.4, "r²SCAN": -9.2}, "relaxation_volume_with_the_Fermi_level_at_the_conduction_band_Å3": {"HSE06": 3.2, "DD-r²SCAN": 3.0, "r²SCAN": 1.6}, "slopes_of_the_formation_energy": {"meV_per_%_of_biaxial_strain": {"(0 0 1), (0 1 0), (1 0 0)": {"HSE06": 95, "DD-r²SCAN": 96, "r²SCAN": 97}}, "meV_per_%_of_strain_under_uniaxial_stress": {"[1 1 0], [1 0 -1], [0 1 -1]": {"HSE06": 4, "DD-r²SCAN": 7, "r²SCAN": 10}, "[1 -1 0], [1 0 1], [0 1 1]": {"HSE06": 60, "DD-r²SCAN": 59, "r²SCAN": 56}}}}, {"charge": 1, "net_spin_μB": 4, "structure_in_HSE06": {"point_group_within_0.04_Å": "2", "in_words": "One Fe has 2 O at 1.86 Å and 4 O at 2.02 to 2.14 Å, and lies on a site of In, which in the perfect crystal has 6 neighbours at a mean 2.19 Å. The largest moments, in μB, are 3.67 on Fe, 0.12 on O and 0.12 on O.", "nearest_atoms_Å": ["Fe 0.00 0.00 0.00", "O -0.83 -1.34 -0.98", "O 0.83 -1.34 0.98", "O -1.26 1.18 -1.06", "O 1.26 1.18 1.07", "O -1.31 0.74 1.52", "O 1.31 0.74 -1.52"]}, "Bader_charges_and_volumes_in_HSE06": "Fe +1.98 e and 7.8 Å³", "elastic_dipole_eV": {"HSE06": [-7.8, -8.2, -8.6, 0.0, -3.9, 0.0], "DD-r²SCAN": [-8.3, -8.9, -9.0, 0.0, -3.8, 0.0], "r²SCAN": [-7.9, -8.3, -8.5, 0.0, -3.6, 0.0]}, "relaxation_volume_Å3": {"HSE06": -7.7, "DD-r²SCAN": -7.5, "r²SCAN": -7.8}, "relaxation_volume_with_the_Fermi_level_at_the_conduction_band_Å3": {"HSE06": -1.8, "DD-r²SCAN": -1.8, "r²SCAN": -2.4}, "slopes_of_the_formation_energy": {"meV_per_%_of_biaxial_strain": {"(0 0 1)": {"HSE06": 76, "DD-r²SCAN": 80, "r²SCAN": 77}, "(0 1 0)": {"HSE06": 84, "DD-r²SCAN": 83, "r²SCAN": 81}, "(1 0 0)": {"HSE06": 92, "DD-r²SCAN": 95, "r²SCAN": 89}}, "meV_per_%_of_strain_under_uniaxial_stress": {"[1 1 0], [1 -1 0]": {"HSE06": 26, "DD-r²SCAN": 28, "r²SCAN": 26}, "[1 0 -1]": {"HSE06": -23, "DD-r²SCAN": -21, "r²SCAN": -19}, "[1 0 1]": {"HSE06": 79, "DD-r²SCAN": 78, "r²SCAN": 75}, "[0 1 -1], [0 1 1]": {"HSE06": 31, "DD-r²SCAN": 33, "r²SCAN": 30}}}}, {"charge": 0, "net_spin_μB": 5, "structure_in_HSE06": {"point_group_within_0.04_Å": "2", "in_words": "One Fe has 6 O at 2.02 to 2.15 Å, and lies on a site of In, which in the perfect crystal has 6 neighbours at a mean 2.19 Å. The largest moments, in μB, are 4.25 on Fe, 0.12 on O, 0.12 on O and 0.11 on O.", "nearest_atoms_Å": ["Fe 0.00 0.00 0.00", "O -0.91 -1.46 -1.05", "O 0.91 -1.46 1.05", "O -1.28 0.70 1.48", "O 1.28 0.70 -1.48", "O -1.37 1.20 -1.16", "O 1.37 1.20 1.16"]}, "Bader_charges_and_volumes_in_HSE06": "Fe +1.94 e and 8.5 Å³", "elastic_dipole_eV": {"HSE06": [-7.3, -7.4, -7.2, 0.0, -0.5, 0.0], "DD-r²SCAN": [-7.6, -7.8, -7.5, 0.0, -0.6, 0.0], "r²SCAN": [-7.3, -7.4, -7.1, 0.0, -0.4, 0.0]}, "relaxation_volume_Å3": {"HSE06": -6.8, "DD-r²SCAN": -6.6, "r²SCAN": -6.9}, "slopes_of_the_formation_energy": {"meV_per_%_of_biaxial_strain": {"(0 0 1)": {"HSE06": 76, "DD-r²SCAN": 78, "r²SCAN": 75}, "(0 1 0)": {"HSE06": 72, "DD-r²SCAN": 72, "r²SCAN": 71}, "(1 0 0)": {"HSE06": 75, "DD-r²SCAN": 77, "r²SCAN": 72}}, "meV_per_%_of_strain_under_uniaxial_stress": {"[1 1 0], [1 -1 0], [0 1 -1], [0 1 1]": {"HSE06": 26, "DD-r²SCAN": 27, "r²SCAN": 25}, "[1 0 -1]": {"HSE06": 17, "DD-r²SCAN": 16, "r²SCAN": 18}, "[1 0 1]": {"HSE06": 31, "DD-r²SCAN": 33, "r²SCAN": 30}}}}], "levels": [{"transition": "(+2/+1)", "notes": ["These charges' lowest forms are different centres, on unlike sites. So this level and its shifts hold only if the defect can move from one to the other."], "above_the_valence_band_eV": {"HSE06": 0.37, "DD-r²SCAN": 0.64, "r²SCAN": 0.35}, "growth_of_its_distance_from_the_valence_band_meV_per_GPa": {"HSE06": 6, "DD-r²SCAN": 5, "r²SCAN": 9}, "growth_of_its_distance_from_the_conduction_band_meV_per_GPa": {"HSE06": 31, "DD-r²SCAN": 30, "r²SCAN": 25}}, {"transition": "(+1/0)", "above_the_valence_band_eV": {"HSE06": 0.75, "DD-r²SCAN": 0.98, "r²SCAN": 0.69}, "growth_of_its_distance_from_the_valence_band_meV_per_GPa": {"HSE06": 6, "DD-r²SCAN": 6, "r²SCAN": 6}, "growth_of_its_distance_from_the_conduction_band_meV_per_GPa": {"HSE06": 31, "DD-r²SCAN": 30, "r²SCAN": 28}}], "agreement_of_the_methods": "Each of the defect's volumes and slopes has 3 methods. Of the 25 that aren't close to zero, they agree on every sign, and their range is a median 6% of the largest size. They agree on the order of the charges' volumes.", "series_in_HSE06": {"hydrostatic_pressure": {"volume_change_%": [-1.5, 0.0, 1.5], "pressure_GPa": [2.66, 0.0, -2.47], "band_gap_eV": [2.734, 2.637, 2.543], "charge_+2": {"change_in_formation_energy_meV": [-143, 0, 132], "the_same_at_the_conduction_band_meV": [50, 0, -57], "mean_distance_from_Fe_to_its_6_nearest_O_Å": [1.895, 1.904, 1.912]}, "charge_+1": {"change_in_formation_energy_meV": [-128, 0, 118], "the_same_at_the_conduction_band_meV": [-31, 0, 23], "mean_distance_from_Fe_to_its_4_nearest_O_Å": [1.936, 1.941, 1.945]}, "charge_0": {"change_in_formation_energy_meV": [-112, 0, 107], "mean_distance_from_Fe_to_its_6_nearest_O_Å": [2.075, 2.086, 2.096]}, "(+2/+1)_between_different_centres_above_the_valence_band_eV": [0.387, 0.371, 0.358], "(+1/0)_above_the_valence_band_eV": [0.77, 0.754, 0.743]}, "biaxial_strain_on_(0 0 1)_unless_another_is_named": {"strain_%": [-2.0, -1.0, 0.0, 1.0, 2.0], "stress_GPa": [-5.54, -2.7, 0.0, 2.56, 4.99], "volume_change_per_unit_strain": 1.02, "band_gap_eV": [2.72, 2.685, 2.637, 2.558, 2.467], "rise_of_the_valence_top_beyond_its_mean_slope_meV": [38, 15, 0, 13, 33], "charge_+2": {"change_in_formation_energy_meV": [-134, -69, 0, 113, 226], "the_same_at_the_conduction_band_meV": [31, 26, 0, -46, -115], "mean_distance_from_Fe_to_its_6_nearest_O_Å": [1.892, 1.898, 1.904, 1.91, 1.916]}, "charge_+1": {"plane": ["(1 0 0)", "(1 0 0)", null, "(0 0 1)", "(0 0 1)"], "change_in_formation_energy_meV": [-159, -80, 0, 83, 161], "the_same_at_the_conduction_band_meV": [-77, -32, 0, 3, -10], "mean_distance_from_Fe_to_its_4_nearest_O_Å": [1.933, 1.938, 1.941, 1.941, 1.94]}, "charge_0": {"plane": ["(0 0 1)", "(0 0 1)", null, "(0 1 0)", "(0 1 0)"], "change_in_formation_energy_meV": [-157, -77, 0, 72, 142], "mean_distance_from_Fe_to_its_6_nearest_O_Å": [2.071, 2.078, 2.086, 2.094, 2.101]}, "(+2/+1)_between_different_centres_above_the_valence_band_eV": [0.346, 0.361, 0.371, 0.341, 0.306], "(+1/0)_above_the_valence_band_eV": [0.756, 0.756, 0.754, 0.743, 0.735]}, "uniaxial_stress_along_[1 1 0]_unless_another_is_named": {"strain_%": [-1.0, 0.0, 1.0], "stress_GPa": [-1.81, 0.0, 1.74], "volume_change_per_unit_strain": 0.35, "band_gap_eV": [2.654, 2.637, 2.612], "rise_of_the_valence_top_beyond_its_mean_slope_meV": [5, 0, 3], "charge_+2": {"direction": ["[1 -1 0]", null, "[1 1 0]"], "change_in_formation_energy_meV": [-50, 0, 8], "the_same_at_the_conduction_band_meV": [-17, 0, -43], "mean_distance_from_Fe_to_its_6_nearest_O_Å": [1.901, 1.904, 1.905]}, "charge_+1": {"direction": ["[1 0 1]", null, "[1 0 -1]"], "change_in_formation_energy_meV": [-76, 0, -22], "the_same_at_the_conduction_band_meV": [-59, 0, -47], "mean_distance_from_Fe_to_its_4_nearest_O_Å": [1.93, 1.941, 1.934]}, "charge_0": {"direction": ["[1 0 1]", null, "[1 0 -1]"], "change_in_formation_energy_meV": [-33, 0, 16], "mean_distance_from_Fe_to_its_6_nearest_O_Å": [2.082, 2.086, 2.087]}, "(+2/+1)_between_different_centres_above_the_valence_band_eV": [0.345, 0.371, 0.342], "(+1/0)_above_the_valence_band_eV": [0.797, 0.754, 0.792]}}, "run_times": ["HSE06 relaxation and search for lower states of the perfect supercell, in the DFT code (160 atoms): 33 s on one H200.", "HSE06 relaxation and search for lower states, in the DFT code, 3 runs (160 atoms): 1,625 to 3,231 s each on 16 vCPUs (Intel Xeon).", "HSE06 relaxations and searches for lower states under strain of the perfect supercell, in the DFT code (160 atoms): 53 s on one H100.", "HSE06 relaxations and searches for lower states under strain of the perfect supercell, in the DFT code, 7 runs (160 atoms): 62 to 116 s each on one H200.", "HSE06 relaxations and searches for lower states under strain, in the DFT code, 3 runs (160 atoms): 9,707 to 21,771 s each on 16 vCPUs (AMD EPYC, Intel Xeon).", "DD-r²SCAN relaxation and search for lower states of the perfect supercell, in the DFT code (160 atoms): 50 s on one H100.", "DD-r²SCAN relaxation and search for lower states, in the DFT code, 3 runs (160 atoms): 46 to 58 s each on one H100.", "r²SCAN relaxation and search for lower states of the perfect supercell, in the DFT code (160 atoms): 91 s on 16 vCPUs (AMD EPYC).", "r²SCAN relaxation and search for lower states, in the DFT code, 3 runs (160 atoms): 199 to 458 s each on 16 vCPUs (AMD EPYC, Intel Xeon)."]}